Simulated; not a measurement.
{"formula": "Eu2GaI", "space_group": "P2_1/m", "property": "orbital make-up of the electronic states", "method": {"name": "r²SCAN+rVV10, with Löwdin's projections of the states", "program": "our DFT code", "known_error": "In our tests on 61 crystals, our DFT code and VASP agreed within 0.05 eV on a centre and 1 point on a share nine times in ten, but another choice of orbitals often changes a share by 10 to 60% of itself, and typically moves a centre by 0.1 eV, or by 0.3 for an early metal's d and 0.7 for a metal's p."}, "notes": ["Our DFT code projects the states on free atoms' orbitals, made orthogonal by Löwdin's method, and our own script averages over energy, so counts and shares are approximate.", "A shell's centre is the mean energy of the middle 80% of its filled states, over all its element's atoms, and its marks are the means around their 10% and 90% points. Its count includes its share of the bonds, so a formally empty shell has one too.", "Energies are from the Fermi level, and states are counted down to −12 eV, or −17 for Eu 5d, Ga 4s, Ga 4p and I 5p. A shell may have gaps between its marks, so its centre is a mean and needn't be a level. Weight in a distant band can pull a mark far out, and the centre too.", "Densities of states are of both spins, and are converged to about 5%, except beside narrow peaks and in dips. Those at the Fermi level are averaged over about 0.1 eV, so beside a steep edge they take in its tail.", "The rest of the states lies in shells that aren't named, such as most elements' outer s, or in no orbital, as between the atoms. Most metals' empty p shells aren't projected on, so their neighbours' counts and shares take in part of that weight.", "The d shell of Eu is wide enough to take in part of the neighbours' states, so its weight in the filled states and at the Fermi level can be too high.", "These states are calculated without spin–orbit coupling, which would split Eu 4f and I 5p.", "The remaining notes are on the crystal's structure and ground state.", "r²SCAN can make the volume of a compound of divalent Eu 5% too small."], "caution": "The crystal's structure or ground state is in some doubt; see the notes after the results.", "structure": {"cell": {"a": 6.374, "b": 4.341, "c": 9.113, "beta": 99.63}, "sites": [["Eu", "2e", 0.1558, 0.25, 0.1365], ["Eu", "2e", 0.3014, 0.25, 0.7126], ["Ga", "2e", 0.6164, 0.25, 0.0414], ["I", "2e", 0.7697, 0.25, 0.5807]], "relaxed_in": "r²SCAN+rVV10", "starting_structure": "a guess, made by putting other elements into another crystal's structure, and relaxing or resizing it with learned potentials"}, "values": {"filled_shells": {"Eu 5d": {"electrons_per_atom": 1.5, "centre_eV": -2.69, "lower_mark_eV": null, "upper_mark_eV": -0.3}, "Eu 4f": {"electrons_per_atom": 6.9, "centre_eV": -0.39, "lower_mark_eV": -0.5, "upper_mark_eV": -0.3}, "Ga 4s": {"electrons_per_atom": 1.1, "centre_eV": -5.98, "lower_mark_eV": -7.7, "upper_mark_eV": -3.7}, "Ga 4p": {"electrons_per_atom": 2.2, "centre_eV": -1.63, "lower_mark_eV": -5.2, "upper_mark_eV": -0.4}, "I 5p": {"electrons_per_atom": 5.1, "centre_eV": -5.16, "lower_mark_eV": -6.0, "upper_mark_eV": -4.3}}, "states_at_the_fermi_level_per_eV_per_atom": 0.48, "mean_states_per_eV_per_atom_in_ranges_from_the_fermi_level": {"−1.5 to 0 eV": 2.8, "−0.3 to 0 eV": 2.1, "0 to 0.3 eV": 0.33, "0 to 1.5 eV": 0.53}, "shares_at_the_fermi_level_percent": {"Eu 4f": 42, "Eu 5d": 37, "Ga 4p": 16, "I 5p": 1, "the rest": 3}, "states_at_the_fermi_level_per_eV_per_atom_of_its_element": {"Eu 5d": 0.36, "Eu 4f": 0.4, "Ga 4s": 0.004, "Ga 4p": 0.3, "I 5p": 0.018}}, "ground_state": {"method": "r²SCAN+rVV10", "program": "our DFT code", "energy_above_hull_meV_per_atom": 0, "magnetic_order": "antiferromagnetic"}, "notes_on_the_results": {"notes": ["Part of Eu 5d lies far down, among the s bands, which pull its lower mark down to −8.7 eV, so that isn't given as a value.", "Within 1.5 eV of the Fermi level the density of states, per eV and atom and averaged over about 0.1 eV, is highest (13.38) at −0.40 eV. It stays above half of that from −0.53 to −0.28 eV. Within 1.5 eV of the Fermi level it is lowest (0.29) at +0.15 eV.", "The remaining notes are on the crystal's structure and ground state.", "r²SCAN puts europium's filled 4f states too high, which often closes a gap. In that functional the crystal's electrons nearly fill whole bands, so the real one may well be a semiconductor.", "Spin–orbit coupling takes the ground state's density of states at the Fermi level from 0.48 to 0.85 per eV per atom. So large a change may come from a sharp peak, and is then unreliable.", "r²SCAN+rVV10 can choose the wrong magnetic order in a metal."]}, "run_times": {"this_property": ["Our DFT code, r²SCAN+rVV10 single point with density of states (16 atoms, 144 k-points, 660-point k-mesh for the density of states, spin-polarised): 5.8 min on 16 vCPUs (Intel Xeon)."]}}